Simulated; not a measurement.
{"formula": "CaAg2Zn", "space_group": "Pnma", "property": "plasma frequency and Fermi velocity", "method": {"name": "r²SCAN", "program": "The DFT code and BoltzTraP2 26.3.1", "known_error": "In our tests on 28 metals, its plasma frequencies missed the measured ones by 13% in the median and were mostly too high, most of all in the magnets Fe and FeSn, at 1.7 and 2.6 times the measured."}, "notes": ["BoltzTraP2 interpolated the bands from 1944 irreducible k-points. The sums over the Fermi surface are at 300 K, without spin–orbit coupling. The plasma frequency is Drude's, unscreened. All electrons are taken to have one mean free path λ, which isn't calculated. Correlations that make electrons heavier are left out."], "structure": {"cell": {"a": 7.927, "b": 7.368, "c": 5.599}, "sites": [["Ca", "4c", 0.0365, 0.25, 0.1259], ["Ag", "8d", 0.1749, 0.057, 0.5976], ["Zn", "4c", 0.3811, 0.25, 0.8702]], "relaxed_in": "r²SCAN", "starting_structure": "a guess, made by putting other elements into another crystal's structure, and relaxing or resizing it with learned potentials"}, "values": {"plasma_frequency_eV": 4.71, "rms_fermi_velocity_1e5_m_per_s": 6.39, "resistivity_times_mean_free_path_1e-16_ohm_m2": 15.0, "lowest_plasma_frequency_eV": 3.91, "highest_plasma_frequency_eV": 5.9, "resistivity_times_mean_free_path_along_best_axis_1e-16_ohm_m2": 10.2, "resistivity_times_mean_free_path_along_worst_axis_1e-16_ohm_m2": 20.7}, "ground_state": {"method": "r²SCAN", "program": "dft", "energy_above_hull_meV_per_atom": 1, "magnetic_order": "none"}, "notes_on_the_results": {"notes": ["The plasma frequency is 5.90 eV along b, 4.05 along c and 3.91 along a, with a root mean square of 4.71. On their own k-mesh, these sums have 0.42 states per eV and atom at the Fermi level.", "The resistivity times λ is 10.2 × 10⁻¹⁶ Ω m² along b, 19.0 along c and 20.7 along a, with a harmonic mean of 15.0."]}, "run_times": {"this_property": ["r²SCAN single point with band energies, 11 runs (16 atoms, 144 k-points): from 12 s (bands at 54 k-points) to 59 s (bands at 756 k-points) on 16 vCPUs (AMD EPYC), summing to 6.9 min.", "BoltzTraP2, band interpolation and Boltzmann transport, 5 runs (16 atoms): from 4 s (8 bands, 54 irreducible k-points) to 22 s (8 bands, 1,944 irreducible k-points) on 4 vCPUs (Intel Xeon), summing to 45 s.", "Together these used 1.9 vCPU-hours."]}}